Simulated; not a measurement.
{"series": "Wet etching by H₃O⁺ (hydrolysis), with 2 further water molecules: Si(OH)₃ bound to SiH₃ through a bridge", "what_changes": "the bridge", "about": "These values are gathered from the members' own records, and the series may have further members that aren't given here. A pair of members is compared in the methods that have both. The methods disagree on it if two put it in opposite orders, each by more than any stated margin, and it's otherwise too close to tell if one is within that margin. Signs are counted likewise. A percentage is null where the mean size is within the margin. Agreement between methods doesn't show that they're right.", "quantities": [{"quantity": "the free-energy barrier at 25 °C, in kJ/mol, as the largest rise from the separate reactants, their complex or an intermediate", "methods_and_checks": ["Each cluster is a free molecule, whose name gives the bond that breaks after a dash, or as atoms 1 and 2 of its SMILES, and one step's rate isn't a film's etch rate. The functionals' values are def2-TZVPD single points by PySCF 2.15.1, in SMD water unless another continuum is named, on B3LYP-D4's structures, which a learned potential proposed, and with B3LYP-D4's vibrations. Any CCSD(T) is Psi4 1.11's DLPNO, with MP2's correction to the basis limit and ωB97M-V's solvation. The separate reactants are the cluster alone, and the etchant with its waters, each at 1 mol/L but for water, which is pure. Every method's barrier is along the path whose top is the lowest found by ωB97M-V, though it may start from a minimum beside that path, and every method's highest free energy is on that same path, which needn't be the lowest by the other methods. These calculations missed their check against measurements. ωB97M-V's barriers are 13 kJ/mol (17%) off on average for molecules in water, and order 49 of 53 clearly different pairs rightly, but its differences are about as far off as the measured ones are large. Against films' etch rates it's 27 kJ/mol (30%) off for Si, Ge and their compounds, and 44 (54%) too low for metals' oxides. It orders only 24 of 35 clear pairs of films rightly, and wrongly makes nitride faster than silica in dilute HF, and Ge slower than Si in H₂O₂.", {"for": ["Si(OH)₃–OSiH₃", "Si(OH)₃–CH₂SiH₃"], "about": "H₃O⁺ has to stay beside the bond, and one of its own few waters attacks, so its barrier is probably higher than in a bath. "}, "Water's own path also runs in such a bath, so a barrier above water's doesn't mean that this etchant slows the step."], "members": [{"member": "Si(OH)₃–OSiH₃", "note": "Associative.", "PBE0-D3(BJ)": 82.0, "r²SCAN-D4": 79.3, "LC-ωPBE-D3(BJ)": 82.0, "CCSD(T)": 85.8, "ωB97M-V in C-PCM": 75.4}, {"member": "Si(OH)₃–NHSiH₃", "note": "Associative.", "ωB97M-V": 34.3, "PBE0-D3(BJ)": 35.9, "r²SCAN-D4": 31.1, "LC-ωPBE-D3(BJ)": 38.0, "CCSD(T)": 38.3, "ωB97M-V in C-PCM": 37.4}, {"member": "Si(OH)₃–CH₂SiH₃", "note": "Dissociative.", "ωB97M-V": 150.6, "PBE0-D3(BJ)": 141.2, "r²SCAN-D4": 135.8, "LC-ωPBE-D3(BJ)": 150.8, "CCSD(T)": 155.7, "ωB97M-V in C-PCM": 145.1}]}, {"quantity": "the path's highest free energy above the separate reactants at 25 °C, in kJ/mol", "methods_and_checks": ["Each cluster is a free molecule, whose name gives the bond that breaks after a dash, or as atoms 1 and 2 of its SMILES, and one step's rate isn't a film's etch rate. The functionals' values are def2-TZVPD single points by PySCF 2.15.1, in SMD water unless another continuum is named, on B3LYP-D4's structures, which a learned potential proposed, and with B3LYP-D4's vibrations. Any CCSD(T) is Psi4 1.11's DLPNO, with MP2's correction to the basis limit and ωB97M-V's solvation. The separate reactants are the cluster alone, and the etchant with its waters, each at 1 mol/L but for water, which is pure. Every method's barrier is along the path whose top is the lowest found by ωB97M-V, though it may start from a minimum beside that path, and every method's highest free energy is on that same path, which needn't be the lowest by the other methods. These calculations missed their check against measurements. ωB97M-V's barriers are 13 kJ/mol (17%) off on average for molecules in water, and order 49 of 53 clearly different pairs rightly, but its differences are about as far off as the measured ones are large. Against films' etch rates it's 27 kJ/mol (30%) off for Si, Ge and their compounds, and 44 (54%) too low for metals' oxides. It orders only 24 of 35 clear pairs of films rightly, and wrongly makes nitride faster than silica in dilute HF, and Ge slower than Si in H₂O₂.", {"for": ["Si(OH)₃–OSiH₃", "Si(OH)₃–CH₂SiH₃"], "about": "H₃O⁺ has to stay beside the bond, and one of its own few waters attacks, so its barrier is probably higher than in a bath. "}, "Water's own path also runs in such a bath, so a barrier above water's doesn't mean that this etchant slows the step."], "members": [{"member": "Si(OH)₃–OSiH₃", "PBE0-D3(BJ)": 82.0, "r²SCAN-D4": 79.3, "LC-ωPBE-D3(BJ)": 82.0, "CCSD(T)": 85.8, "ωB97M-V in C-PCM": 75.4}, {"member": "Si(OH)₃–NHSiH₃", "ωB97M-V": 34.3, "PBE0-D3(BJ)": 35.9, "r²SCAN-D4": 31.1, "LC-ωPBE-D3(BJ)": 38.0, "CCSD(T)": 38.3, "ωB97M-V in C-PCM": 34.7}, {"member": "Si(OH)₃–CH₂SiH₃", "ωB97M-V": 150.6, "PBE0-D3(BJ)": 141.2, "r²SCAN-D4": 135.8, "LC-ωPBE-D3(BJ)": 150.8, "CCSD(T)": 155.7, "ωB97M-V in C-PCM": 145.1}]}]}